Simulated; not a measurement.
{"formula": "Fr2TaI6", "space_group": "I4/mmm", "property": "magnetic ground state among collinear orders", "method": {"name": "r²SCAN+rVV10", "program": "dft", "known_error": "On insulators without a U in our tests, it told rightly whether a magnet has a net moment or is an antiferromagnet in 124 of 135, missed measured ordered moments by 0.4 μB on average, and gave an order to 9 of 22 that really have none."}, "notes": ["The moments are spins alone, and a site's is that within a sphere whose radius is about 0.4 of its atom's shortest bond. That holds only a third to three quarters of a 4d or 5d ion's spin.", "The values with spin–orbit coupling rest on a further run, with no atom moved and the spins started along c. All the others leave it out.", "Nearly all the compounds of Fr from which the hull is built are copies of like elements' compounds, so a missing competing phase is likelier than usual.", "The ground state's two gaps alone don't show whether spin–orbit coupling has inverted the bands.", "Without a U, the gap in r²SCAN+rVV10 of a compound with moments on an open d shell can be several times too narrow.", "The magnetic orders were compared without spin–orbit coupling, which is strong on Ta, and can change which is lowest."], "caution": "Some of these results are doubtful; see the notes after them.", "values": {"magnetic_order": "ferromagnetic", "kind_of_order_is_decided_in_this_method": false, "net_moment_μB_per_formula_unit": 1.0, "magnetisation_T": 0.03, "site_moments_μB": {"Ta": 0.68}, "with_spin_orbit": {"sizes_of_spin_moments_μB": {"Ta": 0.64}, "net_spin_moment_μB_per_formula_unit": 0.96}, "without_it_on_the_same_k_points": {"sizes_of_spin_moments_μB": {"Ta": 0.68}, "net_spin_moment_μB_per_formula_unit": 1.0}, "list_of_orders_from_another_structure_or_filling": [{"order": "spins opposed in 2/3 of the Ta–Ta pairs at 8.15 Å", "energy_meV_per_magnetic_atom": -26}, {"order": "parallel spins", "energy_meV_per_magnetic_atom": 0}, {"order": "spins opposed in half of the Ta–Ta pairs at 8.15 Å", "energy_meV_per_magnetic_atom": 3.9}, {"order": "no moments", "energy_meV_per_magnetic_atom": 184}]}, "structure": {"cell": {"a": 8.336, "c": 11.149}, "sites": [["Fr", "4d", 0, 0.5, 0.25], ["Ta", "2a", 0, 0, 0], ["I", "4e", 0, 0, 0.2485], ["I", "8h", 0.2389, 0.2389, 0]], "relaxed_in": "r²SCAN+rVV10", "starting_structure": "a guess, made by putting other elements into another crystal's structure, with its cell estimated from like compounds, by learned potentials and a fit to DFT's volumes"}, "ground_state": {"method": "r²SCAN+rVV10", "program": "dft", "energy_above_hull_meV_per_atom": 0}, "notes_on_the_results": {"notes": ["By their coarse meshes of k-points, the list's energies can be several meV off.", "The crystal's relaxation began in space group Fm-3m with 9 atoms in the primitive cell, and didn't keep that symmetry.", "The magnetic order is undecided, since the lowest states are too close to rank with confidence. One of them has opposed spins and no net moment, and the values are for another.", "This is the lowest state found from eight collinear starts. The list's distances and energies, per Ta, are from rougher runs with fewer k-points, on the structure to which parallel spins first relaxed. With the two compared states relaxed and with the full k-points, the best other state lies 0.3 meV per Ta higher.", "Parallel spins gain 57 meV per Ta on leaving the crystal's symmetry, under which the electrons share a degenerate level's orbitals equally. That comes from filling some of those orbitals rather than others, together with the distortion, and mostly from the filling if the atoms hardly move.", "The list is from before parallel spins gained 57 meV per Ta, so its differences hold much of that gain, and aren't couplings of the spins."]}}